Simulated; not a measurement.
{"material": "I4/mcm TlInTe₂(110) on P-3m1 Nd₂O₂Se(0001)", "family": "junctions of semiconductors and insulators", "design": {"substrate": "Nd2O2Se", "film": "TlInTe2", "fit": 1}, "method": "One abrupt interface between two stoichiometric slabs in vacuum, at 0 K, with the film strained to the substrate. Indices are on the axes of each space group's standard setting. Each crystal was relaxed beforehand in r²SCAN+rVV10 in VASP. The learned potential PET-MAD ranked its faces and endings, and with D3 chose the arrangement, and but for magnetic metals and some other magnets set the film's thinning and inner displacements and each slab's far face, which DFT holds as they are. r²SCAN+rVV10 in our DFT code (PAW, 480 eV, dipole correction) relaxed up to 6 Å on each side of the interface, and the same atoms of each slab alone, for up to three pairs of endings. The values are those of the pair with the highest work of separation less the cost of its two cuts, which is the potential's less what the bare slabs gain in DFT. Band edges are those of the unstrained bulk crystals in HSE06, plus any spin–orbit shift from r²SCAN in VASP, lined up by the atoms' potentials in each slab's middle, and followed to the interface along any field there.", "check_against_measurements": {"summary": "The valence offsets were compared with published measurements on 103 pairs, whatever face was measured, and the conduction offsets on 40, many of them derived from measured gaps. They were 0.91 and 0.93 eV off (root mean square). Half of the valence offsets were within 0.38 eV, but 19 missed by over 1 eV, and the worst by 3.9 eV. Sorted afterwards, those with a face that is said to be made neutral by a partly filled plane, or with a warning of a field, did no better than predicting no change, and those with a gap of over 6 eV were about 1.2 eV off. The work and the dipole are unchecked. About a fifth of the library was added after this comparison: most of its magnets, ordered alloys and semimetals, every crystal of over 24 atoms, and those with Pr, Nd or a noble gas.", "properties": {"valence offset": {"bar": "missed, with a mean error in a change of 0.92 eV, against a bar of 0.35 and 1.76 for predicting no change", "least_change_taken_as_resolved": "0.95 eV"}, "conduction offset": {"bar": "missed, with a mean error in a change of 0.70 eV, against a bar of 0.35 and 1.42 for predicting no change", "least_change_taken_as_resolved": "0.95 eV"}}}, "warnings": ["Spin–orbit coupling may close or invert TlInTe₂'s gap, which these edges don't allow for, so they may be out by a few tenths of an eV.", "The 4f electrons of Nd are held in the core, as for a trivalent atom, by pslibrary's PAW files with an added f projector that was set by agreement with VASP.", "In real Nd₂O₂Se, 4f levels can lie inside this gap, which may then be narrower, and neither code has them.", "Nothing tests how far the two crystals would react in time, or whether this interface could be grown. Other faces, endings or oxygen contents can give very different values."], "caution": "Some of these results are doubtful; see the notes after them.", "substrate": {"formula": "Nd2O2Se", "space_group": "P-3m1", "lattice_lengths_A": [3.991, 3.991, 7.023], "face": "(0001)", "cells_in_the_ending": 1, "outer_planes_before_relaxing": "O, Nd at 0.6 Å, Se at 2.6 Å", "on_the_relaxed_bare_face": "each element's outermost atom lies at a depth of 0.0 Å for O, 0.6 Å for Nd and 2.6 Å for Se", "hse06_gap_eV": 2.98, "r2scan_rvv10_gap_without_spin_orbit_coupling_eV": 2.46, "spin_orbit_coupling_included": true, "bare_ionisation_energy_eV": 4.86, "bare_electron_affinity_eV": 1.88}, "film": {"formula": "TlInTe2", "space_group": "I4/mcm", "lattice_lengths_A": [8.534, 8.534, 7.23], "face": "(110)", "cells_in_the_ending": 1, "outer_planes_before_relaxing": "Tl, Te at 0.8 Å (the cut goes through a plane of Tl₂, and leaves it partly filled, with Tl)", "on_the_relaxed_bare_face": "each element's outermost atom lies at a depth of 0.0 Å for Tl, 0.4 Å for Te and 2.6 Å for In", "note": "The lattice lengths are the unstrained crystal's, and the bare levels the strained film's.", "hse06_gap_eV": 0.91, "r2scan_rvv10_gap_without_spin_orbit_coupling_eV": 0.71, "spin_orbit_coupling_included": true, "bare_ionisation_energy_eV": 4.42, "bare_electron_affinity_eV": 3.51}, "fit": "1 cell of TlInTe₂(110) on 3 of Nd₂O₂Se(0001), with [1-11] along [1-100], in 41.4 Å² and 77 atoms; the film is strained by −0.8% and −4.4% in the plane and +2.1% along its normal", "values": {"valence_offset_eV": 0.31, "conduction_offset_eV": -1.76, "work_of_separation_J_per_m2": 0.33, "shortest_distance_across_A": 3.12, "interface_dipole_eV": -0.13, "alignment": "straddling (type I), with the lower conduction edge in TlInTe₂ and the higher valence edge in TlInTe₂"}, "standard_errors": {}, "definitions": {"valence_offset_eV": "The film's valence edge less the substrate's.", "conduction_offset_eV": "The film's conduction edge less the substrate's.", "work_of_separation_J_per_m2": "The energy to part the interface into two relaxed slabs, with the film still strained.", "shortest_distance_across_A": "The shortest distance between an atom of the substrate and one of the film.", "interface_dipole_eV": "How far joining raises the film's levels against the substrate's, from where a common vacuum level puts them."}, "search": ["the learned potential PET-MAD, with D3's dispersion, relaxed 32 placings, and has a work of separation of 0.41 J/m² for this one", "Nd₂O₂Se ends, before relaxing and in one cell of its face, in O, Nd at 0.6 Å, Se at 2.6 Å", "TlInTe₂ ends, before relaxing and in one cell of its face, in Tl, Te at 0.8 Å (the cut goes through a plane of Tl₂, and leaves it partly filled, with Tl)", "the potential has no spin, and was given La in place of Nd"], "other_endings": [], "bonding": "shortest distance across 3.12 Å (Tl–O, the film's atom first); contacts within 1.17 times their covalent radii and 0.7 Å of both atoms' shortest: Tl–Nd 2.4 per nm² at 3.59 Å, Te–Nd 2.4 per nm² at 3.62 Å", "structure": {"cell_A": [[0.0, 6.912, 0.0], [-5.986, -3.456, 0.0], [0.0, 0.0, 60.48]], "symbols": "O Nd Se Nd O O Nd Se Nd O O Nd Se Nd O O Nd Se Nd O O Nd Se Nd O O Nd Se Nd O O Nd Se Nd O O Nd Se Nd O O Nd Se Nd O Tl Te In In Te Te Te Tl Tl Te In In Te Te Te Tl Tl Te In In Te Te Te Tl Tl Te In In Te Te Te Tl", "substrate_atoms": 45, "positions_from_the_learned_potential_A": [[-3.99, 2.3, 7.3], [-2.0, 1.15, 7.88], [-3.99, 0.0, 9.98], [-3.99, 2.3, 12.09], [-2.0, 1.15, 12.69], [-3.99, 2.3, 14.46], [-2.0, 1.15, 15.06], [-3.99, 0.0, 17.09], [-3.99, 2.3, 19.11], [-2.0, 1.15, 19.72], [-3.99, 2.3, 21.48], [-2.0, 1.15, 22.15], [-3.99, 0.02, 24.22], [-3.99, 2.32, 26.38], [-2.02, 1.15, 26.92], [-0.0, 2.3, 7.3], [-3.99, -2.3, 7.88], [-0.0, 0.0, 9.98], [0.0, 2.3, 12.09], [-3.99, -2.3, 12.69], [0.0, 2.3, 14.46], [-3.99, -2.3, 15.06], [0.0, 0.0, 17.09], [0.0, 2.3, 19.11], [-3.99, -2.3, 19.72], [0.0, 2.3, 21.48], [-3.99, -2.3, 22.15], [-5.98, 3.45, 24.22], [-0.02, 2.29, 26.32], [-3.96, -2.27, 26.84], [-2.0, 5.76, 7.3], [-0.0, 4.61, 7.88], [-2.0, 3.46, 9.98], [-2.0, 5.76, 12.09], [-5.99, 1.15, 12.69], [-2.0, 5.76, 14.46], [-5.99, 1.15, 15.06], [-2.0, 3.46, 17.09], [-2.0, 5.76, 19.11], [-5.99, 1.15, 19.72], [-2.0, 5.76, 21.48], [-0.0, 4.61, 22.15], [-2.0, 3.45, 24.22], [-1.99, 5.76, 26.32], [-0.01, 4.57, 26.9], [-1.73, 1.41, 53.18], [-1.68, 4.89, 52.78], [-3.2, 4.1, 50.55], [-0.21, 5.73, 50.54], [-5.81, -1.85, 50.5], [-3.58, 1.3, 50.48], [-1.71, 4.91, 48.3], [-4.69, -0.26, 47.43], [-1.7, 1.46, 47.43], [-4.7, 3.19, 46.58], [-0.21, 5.79, 44.35], [-3.2, 4.04, 44.35], [-2.82, -0.09, 44.35], [-0.59, 3.01, 44.35], [-4.7, 3.19, 42.12], [-1.7, 1.47, 41.27], [-4.69, -0.26, 41.27], [-1.7, 4.91, 40.42], [-3.2, 4.06, 38.19], [-0.2, 5.77, 38.19], [-5.81, -1.82, 38.19], [-3.58, 1.28, 38.19], [-1.7, 4.92, 35.95], [-4.69, -0.26, 35.11], [-1.7, 1.46, 35.11], [-4.68, 3.18, 34.19], [-0.21, 5.77, 31.99], [-3.21, 4.02, 31.96], [-2.81, -0.1, 32.08], [-0.61, 3.0, 31.91], [-4.8, 3.26, 29.73], [-4.53, -0.09, 29.41]], "relaxed_positions_A": [[-3.99, 2.3, 7.3], [-2.0, 1.15, 7.88], [-3.99, 0.0, 9.98], [-3.99, 2.3, 12.09], [-2.0, 1.15, 12.69], [-3.99, 2.3, 14.46], [-2.0, 1.15, 15.06], [-3.99, 0.0, 17.09], [-3.99, 2.3, 19.11], [-2.0, 1.15, 19.72], [-3.99, 2.3, 21.48], [-2.0, 1.15, 22.09], [-3.99, 0.02, 24.11], [-3.99, 2.32, 26.19], [-2.01, 1.15, 26.72], [-0.0, 2.3, 7.3], [-3.99, -2.3, 7.88], [-0.0, 0.0, 9.98], [0.0, 2.3, 12.09], [-3.99, -2.3, 12.69], [0.0, 2.3, 14.46], [-3.99, -2.3, 15.06], [0.0, 0.0, 17.09], [0.0, 2.3, 19.11], [-3.99, -2.3, 19.72], [0.0, 2.3, 21.48], [-3.99, -2.3, 22.09], [-5.98, 3.45, 24.11], [-0.02, 2.29, 26.12], [-3.97, -2.26, 26.66], [-2.0, 5.76, 7.3], [-0.0, 4.61, 7.88], [-2.0, 3.46, 9.98], [-2.0, 5.76, 12.09], [-5.99, 1.15, 12.69], [-2.0, 5.76, 14.46], [-5.99, 1.15, 15.06], [-2.0, 3.46, 17.09], [-2.0, 5.76, 19.11], [-5.99, 1.15, 19.72], [-2.0, 5.76, 21.48], [0.0, 4.61, 22.09], [-2.0, 3.45, 24.11], [-1.99, 5.77, 26.13], [-0.02, 4.58, 26.72], [-1.71, 1.39, 53.02], [-1.66, 4.86, 52.62], [-3.17, 4.07, 50.39], [-0.19, 5.7, 50.38], [-5.79, -1.87, 50.34], [-3.56, 1.27, 50.32], [-1.68, 4.89, 48.14], [-4.67, -0.29, 47.27], [-1.67, 1.44, 47.27], [-4.67, 3.16, 46.42], [-0.18, 5.77, 44.19], [-3.18, 4.01, 44.19], [-2.8, -0.12, 44.19], [-0.56, 2.98, 44.19], [-4.67, 3.16, 41.95], [-1.67, 1.44, 41.11], [-4.67, -0.29, 41.11], [-1.68, 4.89, 40.26], [-3.18, 4.04, 38.03], [-0.18, 5.74, 38.03], [-5.79, -1.85, 38.03], [-3.56, 1.25, 38.03], [-1.68, 4.89, 35.79], [-4.67, -0.29, 34.94], [-1.67, 1.44, 34.95], [-4.66, 3.16, 34.06], [-0.18, 5.75, 31.86], [-3.2, 3.99, 31.8], [-2.79, -0.13, 31.94], [-0.59, 2.98, 31.79], [-4.79, 3.25, 29.6], [-4.51, -0.07, 29.19]], "largest_force_eV_per_A": 0.069}, "notes_on_the_results": {"warnings": ["TlInTe₂'s bare levels, and so the dipole, are those of its partly filled plane, and may be far from a real surface's. So may the line-up, where the crystals hardly bond."]}, "run_times": ["structure search with the learned potential PET-MAD and D3 (77 atoms): 105 s on 16 vCPUs (Intel Xeon).", "r²SCAN+rVV10 potentials and edges of a bulk crystal in our DFT code, 2 runs (5 to 8 atoms): 5 to 8 s each on 16 vCPUs (AMD EPYC, Intel Xeon).", "HSE06 band edges of a bulk crystal in our DFT code (5 atoms): 28 s on 16 vCPUs (AMD EPYC).", "HSE06 band edges of a bulk crystal in our DFT code (8 atoms): 12 s on 16 vCPUs (AMD EPYC).", "r²SCAN+rVV10 relaxation of a slab in our DFT code, 3 runs (32 to 77 atoms): 73 to 1,136 s each on 16 vCPUs (Intel Xeon).", "r²SCAN+rVV10 single point of a slab in our DFT code, 3 runs (32 to 77 atoms): 38 to 334 s each on 16 vCPUs (Intel Xeon)."]}